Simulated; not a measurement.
{"reaction": "Ti(N(CH3)2)2Cl2 + O → Ti(CH3NCH2)(N(CH3)2)Cl2 + OH", "what": "Abstraction in the gas: O takes H from C.", "about": "One reaction of two uncharged molecules in the gas. The first is a precursor for atomic layer or chemical vapour deposition, a fragment of one or the product of its earlier exchanges, and the other a co-reactant, etchant, by-product or radical that it may meet. Such reactions run where doses overlap, and are only analogues of those on a surface. The reaction was listed by rule, so the same pair may react faster in another way, and its molecules may never have been made. Each is taken as a monomer, though some, such as BH3 and many of Al's, dimerise. Formulas show which atoms are joined, and no multiple bonds.", "method": {"program": "PySCF 2.15.1, in Gaussian basis sets with density fitting. Elements beyond Kr have scalar-relativistic core potentials, and lighter ones no relativity.", "search": "The learned potential OrbMol-v2 searched each molecule's shapes, conformers and spins. It sought the path from random guesses with the bonds half made, and by drawing the free molecules together, and followed each saddle down on both sides. Isomers of one complex are taken to interconvert freely.", "structures": "The lowest few forms of each molecule and the lowest path's saddles were relaxed in ωB97X-D3(BJ), in def2-TZVP with def2-SVP on C and H. So were that path's intermediates, and the reactants' complex and the deepest one where the potential binds them by over 34 kJ/mol, in one whole spin. That functional also gave the harmonic vibrations (by finite differences), the dipoles, the Mayer bond orders and the Hirshfeld charges, whose free atoms are spherical, spin-restricted Hartree–Fock ones.", "energies": "Single points on those structures in def2-TZVPD, with no counterpoise correction. ωB97M-V is the main method, and each molecule has the spin that is lowest in it. Open shells are unrestricted, and so is a singlet saddle, pair's complex or molecule with a partly filled d shell, where ωB97X-D3(BJ) finds that lower. Those states were tested for stability only in that functional, from which the others start. The d⁰ molecules of Cr, Ru and Os were tested too, unless a doubt says otherwise, but are taken as open shells only where all four functionals prefer that by 8 kJ/mol or more, since exact exchange favours it. Other singlet molecules are restricted and untested. r²SCAN has no exact exchange, and usually puts barriers too low. Spin–orbit coupling is left out, but for the levels of free O, OH and halogen atoms, which are from separate first-order PBE0 runs in our DFT code.", "thermal_terms": "Ideal gases at 1 bar, of rigid rotors with unscaled harmonic vibrations, each in one conformer. The entropy of modes under about 100 cm⁻¹ is damped by Grimme's formula. All the methods share these terms.", "rates": "Transition-state theory from the free reactants over each saddle, with Eckart's tunnelling. That is in series with their meeting, as hard spheres 5 Å across, and with the products' parting, by detailed balance with such a meeting (or for a single product, with its falling apart at kT/h). They're forward rates, in the limit of high pressure, with any complex in a steady state. An error of 10 kJ/mol changes one eightfold at 300 °C. The shared entropies' error can be tenfold too, and isn't in the spread."}, "known_errors": ["Against measurements on small molecules, ωB97M-V missed three of our five marks. Its reaction enthalpies are off by 7 kJ/mol on average (8%) in 27 cases with no transition metal, which passed, and by 20 (24%) in 14 with one, which missed. Its 16 rates of abstraction are off threefold on average, which passed. Its 12 other rates are off twentyfold, and their changes between like cases by 106%, which missed. The worst are its only two of transition metals: Ti(NMe2)4 with NH3 is ten million times too slow, for no known reason, and Fe(CO)4 with H2, which changes spin, 20,000 times too fast. Its 20 activation energies are off by 7 kJ/mol (42%), which missed. In that order CCSD(T), which lacks that Ti case, is off by 6%, 16%, elevenfold, eightfold and 21%. Four more cases have no calculated rate. Nearly all the rates are of silanes and germanes, and none is of Mo, W, Ru, Rh or Ir, nor of an exchange between centres, a silylation, an addition to an oxo or a transfer of O.", "In 47 random cases with a rate, most of them small, a separate search from other random starts gave one over ten times higher in 1 (2%), by 300,000 times, and over ten times lower in 2.", "DFT refines only the potential's lowest saddle for a stage, unless that fails. "], "molecules": {"Ti(N(CH3)2)2Cl2": {"spin": "singlet", "reacting_bonds": ["C–H 1.11 Å, order 0.95"], "dipole_D": 4.69, "symmetry_number": 1}, "O": {"spin": "triplet", "dipole_D": 0.0, "symmetry_number": 1}, "Ti(CH3NCH2)(N(CH3)2)Cl2": {"spin": "doublet", "dipole_D": 6.89, "symmetry_number": 1}, "OH": {"spin": "doublet", "reacting_bonds": ["O–H 0.98 Å, order 0.99"], "charges_e": ["O -0.17"], "dipole_D": 1.75, "symmetry_number": 1}}, "reaction_enthalpy_at_298_K_kJ_mol": {"ωB97M-V": -123.7, "PW6B95-D3(BJ)": -109.3, "PBE0-D3(BJ)": -98.5, "r²SCAN-D4": -81.8, "range": "41.9 kJ/mol, 41% of their mean size", "signs": "agree"}, "of_which_zero_point_kJ_mol": -9.1, "reaction_entropy_at_298_K_J_mol_K": 31.4, "ωB97M-V_reaction_free_energy_at_1_bar_kJ_mol": {"100 °C": -135.0, "200 °C": -137.7, "300 °C": -140.2, "400 °C": -142.7}, "paths": [{"whole_spin": "triplet", "tries": 224, "path": "The lowest found. A lower one may exist.", "stages": [{"saddle_between": "the reactants' complex and the products' complex, by descents on the potential, whose saddle is like this one", "imaginary_mode_cm-1": "1928i", "enthalpy_over_the_free_reactants_at_298_K_kJ_mol": {"ωB97M-V": -195.6, "PW6B95-D3(BJ)": -200.6, "PBE0-D3(BJ)": -205.9, "r²SCAN-D4": -243.7, "range": "48.1 kJ/mol, 23% of their mean size", "signs": "agree"}, "of_which_zero_point_kJ_mol": -13.3, "entropy_at_298_K_J_mol_K": -127.8, "parting": ["C–H 1.41 Å, order 0.50"], "forming": ["O–H 1.26 Å, order 0.39"], "other_bonds_between_the_two": ["Ti–O 1.69 Å, order 1.68"], "charge_on_the_first_reactants_atoms_e": 0.35, "spin_on_them": 1.99, "structure_Å": "Ti 0.00 0.00 0.00; C 0.41 -1.50 -2.79; H 1.16 -2.30 -2.94; H 0.88 -0.52 -2.93; H -0.38 -1.63 -3.54; N -0.16 -1.60 -1.47; C -0.67 -2.90 -1.12; H -1.07 -3.44 -1.99; H 0.16 -3.49 -0.70; H -1.44 -2.79 -0.34; C -0.96 1.53 2.18; H -1.29 0.18 1.90; H -0.97 1.95 3.20; H -1.80 1.85 1.54; N 0.24 1.40 1.54; C 1.44 1.62 2.32; H 2.28 1.83 1.64; H 1.70 0.72 2.90; H 1.32 2.47 3.01; Cl -0.89 1.43 -1.50; Cl 2.16 -0.72 0.14; O -1.14 -0.71 1.02"}], "lowest_complexes_found": [{"what": "the products' complex", "enthalpy_over_the_free_reactants_at_298_K_kJ_mol": {"ωB97M-V": -379.9, "PW6B95-D3(BJ)": -360.7, "PBE0-D3(BJ)": -345.4, "r²SCAN-D4": -334.5, "range": "45.4 kJ/mol, 13% of their mean size", "signs": "agree"}, "entropy_at_298_K_J_mol_K": -100.1, "parting": ["C–H 4.51 Å, order 0.00"], "forming": ["O–H 0.96 Å, order 0.96"], "other_bonds_between_the_two": ["Ti–O 1.82 Å, order 1.04"], "charge_on_the_first_reactants_atoms_e": 0.38, "spin_on_them": 2.0}, {"what": "the reactants' complex", "enthalpy_over_the_free_reactants_at_298_K_kJ_mol": {"ωB97M-V": -306.9, "PW6B95-D3(BJ)": -302.1, "PBE0-D3(BJ)": -303.1, "r²SCAN-D4": -335.5, "range": "33.4 kJ/mol, 11% of their mean size", "signs": "agree"}, "entropy_at_298_K_J_mol_K": -104.6, "parting": ["C–H 1.10 Å, order 0.94"], "forming": ["O–H 2.67 Å, order 0.00"], "other_bonds_between_the_two": ["Ti–O 1.60 Å, order 2.22"], "charge_on_the_first_reactants_atoms_e": 0.4, "spin_on_them": 1.99}]}], "rates": {"°C": [100, 200, 300, 400], "log10_rate_constant_cm3_per_molecule_and_s": {"ωB97M-V": [-9.2, -9.2, -9.1, -9.1], "PW6B95-D3(BJ)": [-9.2, -9.2, -9.1, -9.1], "PBE0-D3(BJ)": [-9.2, -9.2, -9.1, -9.1], "r²SCAN-D4": [-9.2, -9.2, -9.1, -9.1], "range": [0.0, 0.0, 0.0, 0.0]}, "ωB97M-V_log10_chance_per_collision": [0.0, 0.0, 0.0, 0.0], "ωB97M-V_limited_at_300_°C_by": "the reactants' meeting, so this is only a ceiling, and the need to line up can make the real rate far lower", "ωB97M-V_tunnelling_factor_at_the_highest_saddle": [1.0, 1.0, 1.0, 1.0]}, "doubts": ["Some of these results are doubtful; see the notes after them."], "notes_on_the_results": {"doubts": ["Its highest saddle lies below the free reactants in electronic energy, where transition-state theory overstates the rate. No barrier was sought on the way into the complex before it.", "At 100 °C and 1 bar a complex's free energy in ωB97M-V is 207 kJ/mol under both the free reactants' and the products'. So once collisions have cooled it the pair can be held there, and the products may come far more slowly than this rate, which counts only free reactants."]}, "run_times": ["search over shapes, conformers and spins, with the learned potential OrbMol-v2, 3 runs (2 to 21 atoms): 9 to 111 s each on 4 vCPUs (AMD EPYC, Intel Xeon).", "ωB97X-D3(BJ) relaxations and vibrations, and single points in four functionals, in PySCF, 2 runs (20 to 21 atoms): 2,539 to 4,283 s each on 8 vCPUs (AMD EPYC).", "ωB97X-D3(BJ) relaxations and vibrations, and single points in four functionals, in PySCF, 2 runs (1 to 2 atoms): 5 to 7 s each on 4 vCPUs (AMD EPYC).", "search for a reaction's path, with the learned potential OrbMol-v2, 2 runs (22 atoms): 699 to 732 s each on 16 vCPUs (AMD EPYC).", "ωB97X-D3(BJ) saddle search and vibrations, and single points in four functionals, in PySCF (22 atoms): 2,753 s on 16 vCPUs (AMD EPYC).", "ωB97X-D3(BJ) relaxation of a complex, its vibrations, and single points in four functionals, in PySCF, 2 runs (22 atoms): 2,644 to 4,168 s each on 16 vCPUs (AMD EPYC, Intel Xeon)."]}